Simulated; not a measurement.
{"series": "On bare bixbyite Sc₂O₃(111), a reagent converts the oxide: one Sc atom leaves with Cl ligands, and the rest of the reagent stays", "what_changes": "the reagent", "about": "These values are gathered from the members' own records, and the series may have further members that aren't given here. A pair of members is compared in the methods that have both. The methods disagree on it if two put it in opposite orders, each by more than any stated margin, and it's otherwise too close to tell if one is within that margin. Signs are counted likewise. A percentage is null where the mean size is within the margin. Agreement between methods doesn't show that they're right.", "quantities": [{"quantity": "the energy of the conversion, in eV", "methods_and_checks": ["A model of a step in thermal atomic layer etching. Materials and reagents are varied systematically, so this pair needn't be a known or workable etch. Each value is the energy of its equation's right side less the left, so a large positive one is a very unfavourable step. What isn't in square brackets is a gas. Each gas is the one written molecule, though some would condense or form dimers, as those of Al and Ga do strongly. A conversion counts from the free reagent and the bare surface, so it includes the binding of all that stays. The merely adsorbed reagent may lie far lower, so a negative value doesn't show that the oxide is etched. Plane-wave PAW DFT, with no zero-point terms. Learned potentials proposed the structures, r²SCAN+rVV10 converged them, and any other method is a single point on those. RPBE has no dispersion term, so can put a state that dispersion binds, as it does a large adsorbed molecule, far too high. This sort of step hasn't been checked against measurements on surfaces. With two or more ligands on the atom, one search alone can miss a far lower form. "], "members": [{"member": "AlCl₃", "note": "[surface] + AlCl₃ → [converted surface] + ScCl₃.", "r²SCAN+rVV10": 0.59, "HSE06-D3(BJ)": 0.72, "rev-vdW-DF2": 0.55, "RPBE": 0.38, "ωB97M-V": 0.61}, {"member": "BCl₃", "note": "[surface] + BCl₃ → [converted surface] + ScCl₃.", "r²SCAN+rVV10": 1.35, "HSE06-D3(BJ)": 1.53, "rev-vdW-DF2": 1.31, "RPBE": 0.99, "ωB97M-V": 1.39}, {"member": "NbCl₅", "note": "[surface] + NbCl₅ → [converted surface, 2 Cl] + ScCl₃.", "r²SCAN+rVV10": -3.33, "HSE06-D3(BJ)": -3.54, "rev-vdW-DF2": -2.92, "RPBE": -2.64, "ωB97M-V": -3.75}, {"member": "SiCl₄", "note": "[surface] + SiCl₄ → [converted surface, 1 Cl] + ScCl₃.", "r²SCAN+rVV10": -1.1, "HSE06-D3(BJ)": -1.03, "rev-vdW-DF2": -0.92, "RPBE": -0.86, "ωB97M-V": -1.22}, {"member": "TaCl₅", "note": "[surface] + TaCl₅ → [converted surface, 2 Cl] + ScCl₃.", "r²SCAN+rVV10": -3.46, "HSE06-D3(BJ)": -3.61, "rev-vdW-DF2": -3.03, "RPBE": -2.71, "ωB97M-V": -3.79}, {"member": "TiCl₄", "note": "[surface] + TiCl₄ → [converted surface, 1 Cl] + ScCl₃.", "r²SCAN+rVV10": -0.91, "HSE06-D3(BJ)": -1.02, "rev-vdW-DF2": -0.7, "RPBE": -0.62, "ωB97M-V": -1.12}, {"member": "WCl₆", "note": "[surface] + WCl₆ → [converted surface, 3 Cl] + ScCl₃.", "r²SCAN+rVV10": -5.36, "HSE06-D3(BJ)": -5.57, "rev-vdW-DF2": -4.69, "RPBE": -4.4, "ωB97M-V": -5.98}], "agreement": {"margin": 0.03, "all methods but RPBE": {"on_each_member's_sign": {"agree": 7, "disagree": 0}, "on_each_pair's_order": {"agree": 20, "disagree": 0, "too_close_to_tell": 1}}, "all methods": {"on_each_member's_sign": {"agree": 7, "disagree": 0}, "on_each_pair's_order": {"agree": 20, "disagree": 0, "too_close_to_tell": 1}}, "HSE06-D3(BJ) against r²SCAN+rVV10": {"on_each_member's_sign": {"agree": 7, "disagree": 0}, "on_each_pair's_order": {"agree": 20, "disagree": 0, "too_close_to_tell": 1}, "mean_difference": -0.0429, "mean_absolute_difference_as_percent_of_the_mean_size": 6.6, "mean_absolute_difference_in_changes_between_members_as_percent_of_their_mean_size": 6.8}, "rev-vdW-DF2 against r²SCAN+rVV10": {"on_each_member's_sign": {"agree": 7, "disagree": 0}, "on_each_pair's_order": {"agree": 21, "disagree": 0}, "mean_difference": 0.26, "mean_absolute_difference_as_percent_of_the_mean_size": 12.3, "mean_absolute_difference_in_changes_between_members_as_percent_of_their_mean_size": 10.8}, "ωB97M-V against r²SCAN+rVV10": {"on_each_member's_sign": {"agree": 7, "disagree": 0}, "on_each_pair's_order": {"agree": 21, "disagree": 0}, "mean_difference": -0.234, "mean_absolute_difference_as_percent_of_the_mean_size": 10.9, "mean_absolute_difference_in_changes_between_members_as_percent_of_their_mean_size": 10.0}, "RPBE against r²SCAN+rVV10": {"on_each_member's_sign": {"agree": 7, "disagree": 0}, "on_each_pair's_order": {"agree": 21, "disagree": 0}, "mean_difference": 0.337, "mean_absolute_difference_as_percent_of_the_mean_size": 21.7, "mean_absolute_difference_in_changes_between_members_as_percent_of_their_mean_size": 20.7}}}]}